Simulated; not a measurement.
{"series": "Guests on sites of Al at the intrinsic stacking fault on (1 1 1) in zinc-blende AlP", "what_changes": "the guest", "about": "These values are gathered from the members' own records, and the series may have further members that aren't given here. A pair of members is compared in the methods that have both. The methods disagree on it if two put it in opposite orders, each by more than any stated margin, and it's otherwise too close to tell if one is within that margin. Signs are counted likewise. A percentage is null where the mean size is within the margin. Agreement between methods doesn't show that they're right.", "quantities": [{"quantity": "the segregation energy on the site nearest the fault's middle, in eV", "methods_and_checks": [{"for": ["Be on a site of Al, at a charge of −1", "Mg on a site of Al, at a charge of −1", "Ca on a site of Al, at a charge of −1", "Zn on a site of Al, at a charge of −1", "Cd on a site of Al, at a charge of −1"], "about": "Each energy is against a site far from the fault, and is negative where the fault binds the guest. The fault is polar: in r²SCAN an electron's potential energy steps by +0.069 eV across it, as the height rises towards the cation face. So a negative guest lies 0.069 eV higher anywhere above the fault, until free carriers screen the step. Its energies are shifted to count from the crystal on the other side, with the repeated cell's own field taken out. Every method takes r²SCAN's step, so they agree more than they otherwise would. r²SCAN relaxed a member in VASP 6.6.1, with plane waves and PAW, and any other functional is a single point on that structure, scaled to its own volume but for HSE06, which had one k-point and adds r²SCAN's change from that to its mesh. No segregation energy has been checked against a measurement. Any checks and tests that are quoted were made in another program, our DFT code, on like cells. On 33 cases in semiconductors, the two programs' segregation energies differed on average by 0.005 eV (2%) in r²SCAN and 0.004 (2%) in HSE06, and at most by 0.04 of 1.5 eV."}, {"for": ["B on a site of Al, neutral", "Sc on a site of Al, neutral", "Ga on a site of Al, neutral", "As on a site of Al, neutral", "Y on a site of Al, neutral", "In on a site of Al, neutral", "Sb on a site of Al, neutral", "Tl on a site of Al, neutral"], "about": "Each energy is against a site far from the fault, and is negative where the fault binds the guest. r²SCAN relaxed a member in VASP 6.6.1, with plane waves and PAW, and any other functional is a single point on that structure, scaled to its own volume but for HSE06, which had one k-point and adds r²SCAN's change from that to its mesh. No segregation energy has been checked against a measurement. Any checks and tests that are quoted were made in another program, our DFT code, on like cells. On 33 cases in semiconductors, the two programs' segregation energies differed on average by 0.005 eV (2%) in r²SCAN and 0.004 (2%) in HSE06, and at most by 0.04 of 1.5 eV."}, {"for": ["C on a site of Al, at a charge of +1", "Si on a site of Al, at a charge of +1", "Ti on a site of Al, at a charge of +1", "Ge on a site of Al, at a charge of +1", "Zr on a site of Al, at a charge of +1", "Sn on a site of Al, at a charge of +1"], "about": "Each energy is against a site far from the fault, and is negative where the fault binds the guest. The fault is polar: in r²SCAN an electron's potential energy steps by +0.069 eV across it, as the height rises towards the cation face. So a positive guest lies 0.069 eV higher anywhere below the fault, until free carriers screen the step. Its energies are shifted to count from the crystal on the other side, with the repeated cell's own field taken out. Every method takes r²SCAN's step, so they agree more than they otherwise would. r²SCAN relaxed a member in VASP 6.6.1, with plane waves and PAW, and any other functional is a single point on that structure, scaled to its own volume but for HSE06, which had one k-point and adds r²SCAN's change from that to its mesh. No segregation energy has been checked against a measurement. Any checks and tests that are quoted were made in another program, our DFT code, on like cells. On 33 cases in semiconductors, the two programs' segregation energies differed on average by 0.005 eV (2%) in r²SCAN and 0.004 (2%) in HSE06, and at most by 0.04 of 1.5 eV."}], "members": [{"member": "Be on a site of Al, at a charge of −1", "r2SCAN": 0.053, "HSE06": 0.051, "PBEsol": 0.049}, {"member": "B on a site of Al, neutral", "r2SCAN": 0.033, "HSE06": 0.026, "PBEsol": 0.022}, {"member": "C on a site of Al, at a charge of +1", "r2SCAN": 0.052, "HSE06": 0.041, "PBEsol": 0.04}, {"member": "Mg on a site of Al, at a charge of −1", "r2SCAN": -0.015, "HSE06": -0.011, "PBEsol": -0.008}, {"member": "Si on a site of Al, at a charge of +1", "r2SCAN": 0.056, "HSE06": 0.056, "PBEsol": 0.054}, {"member": "Ca on a site of Al, at a charge of −1", "r2SCAN": -0.144, "HSE06": -0.13, "PBEsol": -0.116}, {"member": "Sc on a site of Al, neutral", "r2SCAN": -0.084, "HSE06": -0.079, "PBEsol": -0.071}, {"member": "Ti on a site of Al, at a charge of +1", "r2SCAN": 0.001, "HSE06": 0.003, "PBEsol": 0.007}, {"member": "Zn on a site of Al, at a charge of −1", "r2SCAN": 0.034, "HSE06": 0.03, "PBEsol": 0.036}, {"member": "Ga on a site of Al, neutral", "r2SCAN": 0.009, "HSE06": 0.008, "PBEsol": 0.01}, {"member": "Ge on a site of Al, at a charge of +1", "r2SCAN": 0.054, "HSE06": 0.055, "PBEsol": 0.055}, {"member": "As on a site of Al, neutral", "r2SCAN": -0.14, "HSE06": -0.139, "PBEsol": -0.147}, {"member": "Y on a site of Al, neutral", "r2SCAN": -0.161, "HSE06": -0.15, "PBEsol": -0.137}, {"member": "Zr on a site of Al, at a charge of +1", "r2SCAN": -0.065, "HSE06": -0.06, "PBEsol": -0.053}, {"member": "Cd on a site of Al, at a charge of −1", "r2SCAN": -0.001, "HSE06": 0.003, "PBEsol": 0.013}, {"member": "In on a site of Al, neutral", "r2SCAN": -0.017, "HSE06": -0.013, "PBEsol": -0.009}, {"member": "Sn on a site of Al, at a charge of +1", "r2SCAN": 0.035, "HSE06": 0.039, "PBEsol": 0.042}, {"member": "Sb on a site of Al, neutral", "r2SCAN": -0.219, "HSE06": -0.218, "PBEsol": -0.221}, {"member": "Tl on a site of Al, neutral", "r2SCAN": -0.012, "HSE06": -0.006, "PBEsol": -0.002}], "agreement": {"margin": 0.01, "all methods": {"on_each_member's_sign": {"agree": 13, "disagree": 0, "too_close_to_tell": 6}, "on_each_pair's_order": {"agree": 148, "disagree": 0, "too_close_to_tell": 23}}, "HSE06 against r2SCAN": {"on_each_member's_sign": {"agree": 15, "disagree": 0, "too_close_to_tell": 4}, "on_each_pair's_order": {"agree": 152, "disagree": 0, "too_close_to_tell": 19}, "mean_difference": 0.00195, "mean_absolute_difference_as_percent_of_the_mean_size": 7.3, "mean_absolute_difference_in_changes_between_members_as_percent_of_their_mean_size": 6.9}, "PBEsol against r2SCAN": {"on_each_member's_sign": {"agree": 13, "disagree": 0, "too_close_to_tell": 6}, "on_each_pair's_order": {"agree": 149, "disagree": 0, "too_close_to_tell": 22}, "mean_difference": 0.005, "mean_absolute_difference_as_percent_of_the_mean_size": 14.4, "mean_absolute_difference_in_changes_between_members_as_percent_of_their_mean_size": 13.2}}}, {"quantity": "the segregation energy on the next site, 2.8 Å from the fault's middle, in eV", "methods_and_checks": [{"for": ["Be on a site of Al, at a charge of −1", "Mg on a site of Al, at a charge of −1", "Ca on a site of Al, at a charge of −1", "Zn on a site of Al, at a charge of −1", "Cd on a site of Al, at a charge of −1"], "about": "Each energy is against a site far from the fault, and is negative where the fault binds the guest. The fault is polar: in r²SCAN an electron's potential energy steps by +0.069 eV across it, as the height rises towards the cation face. So a negative guest lies 0.069 eV higher anywhere above the fault, until free carriers screen the step. Its energies are shifted to count from the crystal on the other side, with the repeated cell's own field taken out. Every method takes r²SCAN's step, so they agree more than they otherwise would. r²SCAN relaxed a member in VASP 6.6.1, with plane waves and PAW, and any other functional is a single point on that structure, scaled to its own volume but for HSE06, which had one k-point and adds r²SCAN's change from that to its mesh. No segregation energy has been checked against a measurement. Any checks and tests that are quoted were made in another program, our DFT code, on like cells. On 33 cases in semiconductors, the two programs' segregation energies differed on average by 0.005 eV (2%) in r²SCAN and 0.004 (2%) in HSE06, and at most by 0.04 of 1.5 eV."}, {"for": ["B on a site of Al, neutral", "Sc on a site of Al, neutral", "Ga on a site of Al, neutral", "As on a site of Al, neutral", "Y on a site of Al, neutral", "In on a site of Al, neutral", "Sb on a site of Al, neutral", "Tl on a site of Al, neutral"], "about": "Each energy is against a site far from the fault, and is negative where the fault binds the guest. r²SCAN relaxed a member in VASP 6.6.1, with plane waves and PAW, and any other functional is a single point on that structure, scaled to its own volume but for HSE06, which had one k-point and adds r²SCAN's change from that to its mesh. No segregation energy has been checked against a measurement. Any checks and tests that are quoted were made in another program, our DFT code, on like cells. On 33 cases in semiconductors, the two programs' segregation energies differed on average by 0.005 eV (2%) in r²SCAN and 0.004 (2%) in HSE06, and at most by 0.04 of 1.5 eV."}, {"for": ["C on a site of Al, at a charge of +1", "Si on a site of Al, at a charge of +1", "Ti on a site of Al, at a charge of +1", "Ge on a site of Al, at a charge of +1", "Zr on a site of Al, at a charge of +1", "Sn on a site of Al, at a charge of +1"], "about": "Each energy is against a site far from the fault, and is negative where the fault binds the guest. The fault is polar: in r²SCAN an electron's potential energy steps by +0.069 eV across it, as the height rises towards the cation face. So a positive guest lies 0.069 eV higher anywhere below the fault, until free carriers screen the step. Its energies are shifted to count from the crystal on the other side, with the repeated cell's own field taken out. Every method takes r²SCAN's step, so they agree more than they otherwise would. r²SCAN relaxed a member in VASP 6.6.1, with plane waves and PAW, and any other functional is a single point on that structure, scaled to its own volume but for HSE06, which had one k-point and adds r²SCAN's change from that to its mesh. No segregation energy has been checked against a measurement. Any checks and tests that are quoted were made in another program, our DFT code, on like cells. On 33 cases in semiconductors, the two programs' segregation energies differed on average by 0.005 eV (2%) in r²SCAN and 0.004 (2%) in HSE06, and at most by 0.04 of 1.5 eV."}], "members": [{"member": "Be on a site of Al, at a charge of −1", "r2SCAN": 0.023, "HSE06": 0.02, "PBEsol": 0.022}, {"member": "B on a site of Al, neutral", "r2SCAN": 0.053, "HSE06": 0.048, "PBEsol": 0.047}, {"member": "C on a site of Al, at a charge of +1", "r2SCAN": 0.124, "HSE06": 0.118, "PBEsol": 0.115}, {"member": "Mg on a site of Al, at a charge of −1", "r2SCAN": -0.019, "HSE06": -0.021, "PBEsol": -0.018}, {"member": "Si on a site of Al, at a charge of +1", "r2SCAN": 0.082, "HSE06": 0.084, "PBEsol": 0.08}, {"member": "Ca on a site of Al, at a charge of −1", "r2SCAN": -0.036, "HSE06": -0.04, "PBEsol": -0.035}, {"member": "Sc on a site of Al, neutral", "r2SCAN": -0.029, "HSE06": -0.031, "PBEsol": -0.028}, {"member": "Ti on a site of Al, at a charge of +1", "r2SCAN": 0.035, "HSE06": 0.034, "PBEsol": 0.033}, {"member": "Zn on a site of Al, at a charge of −1", "r2SCAN": 0.0, "HSE06": -0.005, "PBEsol": 0.001}, {"member": "Ga on a site of Al, neutral", "r2SCAN": 0.002, "HSE06": 0.0, "PBEsol": 0.002}, {"member": "Ge on a site of Al, at a charge of +1", "r2SCAN": 0.071, "HSE06": 0.074, "PBEsol": 0.071}, {"member": "As on a site of Al, neutral", "r2SCAN": -0.034, "HSE06": -0.036, "PBEsol": -0.032}, {"member": "Y on a site of Al, neutral", "r2SCAN": -0.035, "HSE06": -0.037, "PBEsol": -0.032}, {"member": "Zr on a site of Al, at a charge of +1", "r2SCAN": 0.021, "HSE06": 0.021, "PBEsol": 0.022}, {"member": "Cd on a site of Al, at a charge of −1", "r2SCAN": -0.02, "HSE06": -0.021, "PBEsol": -0.016}, {"member": "In on a site of Al, neutral", "r2SCAN": -0.019, "HSE06": -0.017, "PBEsol": -0.015}, {"member": "Sn on a site of Al, at a charge of +1", "r2SCAN": 0.049, "HSE06": 0.054, "PBEsol": 0.053}, {"member": "Sb on a site of Al, neutral", "r2SCAN": -0.044, "HSE06": -0.046, "PBEsol": -0.042}, {"member": "Tl on a site of Al, neutral", "r2SCAN": -0.022, "HSE06": -0.02, "PBEsol": -0.018}], "agreement": {"margin": 0.01, "all methods": {"on_each_member's_sign": {"agree": 17, "disagree": 0, "too_close_to_tell": 2}, "on_each_pair's_order": {"agree": 148, "disagree": 0, "too_close_to_tell": 23}}, "HSE06 against r2SCAN": {"on_each_member's_sign": {"agree": 17, "disagree": 0, "too_close_to_tell": 2}, "on_each_pair's_order": {"agree": 148, "disagree": 0, "too_close_to_tell": 23}, "mean_difference": -0.00121, "mean_absolute_difference_as_percent_of_the_mean_size": 7.1, "mean_absolute_difference_in_changes_between_members_as_percent_of_their_mean_size": 6.3}, "PBEsol against r2SCAN": {"on_each_member's_sign": {"agree": 17, "disagree": 0, "too_close_to_tell": 2}, "on_each_pair's_order": {"agree": 148, "disagree": 0, "too_close_to_tell": 23}, "mean_difference": 0.000421, "mean_absolute_difference_as_percent_of_the_mean_size": 6.7, "mean_absolute_difference_in_changes_between_members_as_percent_of_their_mean_size": 6.8}}}]}